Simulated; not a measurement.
{"material": "P-4m2 InGaP₂(112) [zincblende (110)] on P-4m2 HgCdTe₂(100) [zincblende (110)]", "family": "junctions of semiconductors and insulators", "design": {"substrate": "HgCdTe2", "film": "InGaP2", "fit": 1}, "method": "One abrupt interface between two stoichiometric slabs in vacuum, at 0 K, with the film strained to the substrate. Indices are on the axes of each space group's standard setting. Each crystal was relaxed beforehand in r²SCAN+rVV10 in VASP. The learned potential PET-MAD ranked its faces and endings, and with D3 chose the arrangement, and but for magnetic metals and some other magnets set the film's thinning and inner displacements and each slab's far face, which DFT holds as they are. r²SCAN+rVV10 in our DFT code (PAW, 480 eV, dipole correction) relaxed up to 6 Å on each side of the interface, and the same atoms of each slab alone, for up to three pairs of endings. The values are those of the pair with the highest work of separation less the cost of its two cuts, which is the potential's less what the bare slabs gain in DFT. Band edges are those of the unstrained bulk crystals in HSE06, plus any spin–orbit shift from r²SCAN in VASP, lined up by the atoms' potentials in each slab's middle, and followed to the interface along any field there.", "check_against_measurements": {"summary": "The valence offsets were compared with published measurements on 103 pairs, whatever face was measured, and the conduction offsets on 40, many of them derived from measured gaps. They were 0.91 and 0.93 eV off (root mean square). Half of the valence offsets were within 0.38 eV, but 19 missed by over 1 eV, and the worst by 3.9 eV. Sorted afterwards, those with a face that is said to be made neutral by a partly filled plane, or with a warning of a field, did no better than predicting no change, and those with a gap of over 6 eV were about 1.2 eV off. The work and the dipole are unchecked. About a fifth of the library was added after this comparison: most of its magnets, ordered alloys and semimetals, every crystal of over 24 atoms, and those with Pr, Nd or a noble gas.", "properties": {"valence offset": {"bar": "missed, with a mean error in a change of 0.92 eV, against a bar of 0.35 and 1.76 for predicting no change", "least_change_taken_as_resolved": "0.95 eV"}, "conduction offset": {"bar": "missed, with a mean error in a change of 0.70 eV, against a bar of 0.35 and 1.42 for predicting no change", "least_change_taken_as_resolved": "0.95 eV"}}}, "warnings": ["Spin–orbit coupling may close or invert HgCdTe₂'s gap, which these edges don't allow for, so they may be out by a few tenths of an eV.", "Under this face, HgCdTe₂'s ordered cell has planes with unlike shares of Hg and Cd, where a random alloy's are alike. So its bare levels and the values belong to this ordering and ending, and needn't be the alloy's.", "HgCdTe₂ is a small ordered cell, which stands for a crystal whose mixed atoms are usually disordered. Its gap and band edges may differ from a random one's by a few tenths of an eV.", "InGaP₂ is a small ordered cell, which stands for a crystal whose mixed atoms are usually disordered. Its gap and band edges may differ from a random one's by a few tenths of an eV.", "Nothing tests how far the two crystals would react in time, or whether this interface could be grown. Other faces, endings or oxygen contents can give very different values."], "caution": "Some of these results are doubtful; see the notes after them.", "substrate": {"formula": "HgCdTe2", "space_group": "P-4m2", "lattice_lengths_A": [4.609, 4.609, 6.555], "face": "(100)", "cells_in_the_ending": 1, "outer_planes_before_relaxing": "HgTe, CdTe at 2.3 Å", "on_the_relaxed_bare_face": "each element's outermost atom lies at a depth of 0.0 Å for Te, 0.8 Å for Hg and 2.4 Å for Cd", "hse06_gap_eV": 0.43, "r2scan_rvv10_gap_without_spin_orbit_coupling_eV": 0.29, "spin_orbit_coupling_included": true, "bare_ionisation_energy_eV": 5.21, "bare_electron_affinity_eV": 4.77}, "film": {"formula": "InGaP2", "space_group": "P-4m2", "lattice_lengths_A": [3.985, 3.985, 5.709], "face": "(112)", "cells_in_the_ending": 1, "outer_planes_before_relaxing": "InGaP₂, InGaP₂ at 2.1 Å", "on_the_relaxed_bare_face": "each element's outermost atom lies at a depth of 0.0 Å for P, 0.7 Å for In and 0.8 Å for Ga", "note": "The lattice lengths are the unstrained crystal's, and the bare levels the strained film's.", "hse06_gap_eV": 1.78, "r2scan_rvv10_gap_without_spin_orbit_coupling_eV": 1.39, "spin_orbit_coupling_included": true, "bare_ionisation_energy_eV": 5.57, "bare_electron_affinity_eV": 3.79}, "fit": "2 cells of InGaP₂(112) on 3 of HgCdTe₂(100), with [11-1] along [011], in 90.6 Å² and 148 atoms; the film is strained by +0.5% and −0.2% in the plane and −0.1% along its normal", "values": {"valence_offset_eV": -0.11, "conduction_offset_eV": 1.24, "work_of_separation_J_per_m2": 0.57, "shortest_distance_across_A": 2.47, "interface_dipole_eV": 0.25, "alignment": "between types I and II, as the two valence edges are nearly level"}, "standard_errors": {}, "definitions": {"valence_offset_eV": "The film's valence edge less the substrate's.", "conduction_offset_eV": "The film's conduction edge less the substrate's.", "work_of_separation_J_per_m2": "The energy to part the interface into two relaxed slabs, with the film still strained.", "shortest_distance_across_A": "The shortest distance between an atom of the substrate and one of the film.", "interface_dipole_eV": "How far joining raises the film's levels against the substrate's, from where a common vacuum level puts them."}, "search": ["the learned potential PET-MAD, with D3's dispersion, relaxed 32 placings of 2 pairs of endings, and has a work of separation of 0.57 J/m² for this one", "HgCdTe₂ ends, before relaxing and in one cell of its face, in HgTe, CdTe at 2.3 Å", "InGaP₂ ends, before relaxing and in one cell of its face, in InGaP₂, InGaP₂ at 2.1 Å", "HgCdTe₂'s indices are on its ordered cell's axes, and its (100) is the (110) face of its parent zincblende", "InGaP₂'s indices are on its ordered cell's axes, and its (112) is the (110) face of its parent zincblende"], "other_endings": ["in the same DFT with HgCdTe₂ ending in CdTe, HgTe at 2.3 Å, which ranks 0.07 J/m² behind: valence offset −0.33 eV, conduction offset +1.02 eV, dipole +0.15 eV and work of separation 0.50 J/m², with a bare ionisation energy of 5.10 eV for HgCdTe₂ and P–Te nearest across (its joined cell's furthest atom, of Cd, moved 2.67 Å; less sure, for a rearranged joined cell)"], "bonding": "shortest distance across 2.47 Å (P–Hg, the film's atom first); contacts within 1.17 times their covalent radii and 0.7 Å of both atoms' shortest: P–Hg 2.2 per nm² at 2.47–2.54 Å, P–Te 1.1 per nm² at 2.49 Å, Ga–Hg 1.1 per nm² at 2.51 Å, Ga–Te 1.1 per nm² at 2.70 Å, In–Te 1.1 per nm² at 2.82 Å", "structure": {"cell_A": [[4.609, 6.555, 0.0], [-9.218, 6.555, 0.0], [0.0, 0.0, 57.6]], "symbols": "Cd Te Hg Te Cd Te Hg Te Cd Te Hg Te Cd Te Hg Te Cd Te Hg Te Cd Te Hg Te Cd Te Hg Te Cd Te Hg Te Cd Te Hg Te Cd Te Hg Te Cd Te Hg Te Cd Te Hg Te Cd Te Hg Te Cd Te Hg Te Cd Te Hg Te P In Ga P P In Ga P P In Ga P P In Ga P P In Ga P P In Ga P P In Ga P P In Ga P P In Ga P P In Ga P P In Ga P P In Ga P P In Ga P P In Ga P P In Ga P P In Ga P P In Ga P P In Ga P P In Ga P P In Ga P P In Ga P P In Ga P", "substrate_atoms": 60, "positions_from_the_learned_potential_A": [[-2.3, 9.4, 7.89], [-4.61, 8.07, 7.07], [-4.61, 6.68, 9.5], [-6.91, 4.98, 9.66], [-2.3, 9.83, 11.92], [-4.61, 8.2, 11.92], [-4.61, 6.56, 14.22], [-2.3, 11.46, 14.22], [-2.3, 9.83, 16.53], [-4.61, 8.2, 16.53], [-4.61, 6.56, 18.83], [-2.3, 11.46, 18.83], [-2.3, 9.83, 21.14], [-4.61, 8.2, 21.14], [-4.61, 6.56, 23.44], [-2.3, 11.46, 23.44], [-2.37, 9.77, 25.64], [-4.77, 8.36, 25.7], [-3.94, 7.75, 28.29], [-5.87, 4.82, 27.65], [-6.91, 9.4, 7.89], [0.0, 1.51, 7.07], [0.0, 0.12, 9.5], [2.31, 4.98, 9.66], [2.3, 3.28, 11.92], [-0.0, 1.65, 11.92], [0.0, 0.0, 14.22], [2.3, 4.91, 14.22], [2.3, 3.28, 16.53], [-0.0, 1.65, 16.53], [0.0, 0.0, 18.83], [2.3, 4.91, 18.83], [2.3, 3.28, 21.14], [-0.0, 1.65, 21.14], [0.0, 0.0, 23.44], [2.3, 4.91, 23.44], [2.12, 3.48, 25.81], [-0.0, 1.6, 25.82], [-7.61, 6.94, 27.73], [2.35, 5.25, 28.02], [-2.3, 2.85, 7.89], [0.0, 8.07, 7.07], [0.0, 6.68, 9.5], [-2.3, 4.98, 9.66], [-2.3, 3.28, 11.92], [0.0, 8.2, 11.92], [0.0, 6.56, 14.22], [-2.3, 4.91, 14.22], [-2.3, 3.28, 16.53], [0.0, 8.2, 16.53], [0.0, 6.56, 18.83], [-2.3, 4.91, 18.83], [-2.3, 3.28, 21.14], [0.0, 8.2, 21.14], [0.0, 6.56, 23.44], [-2.3, 4.91, 23.44], [-2.59, 3.38, 25.84], [-0.11, 8.09, 25.76], [-0.05, 6.59, 28.15], [-1.51, 4.0, 28.39], [-2.94, 4.22, 50.53], [2.03, 3.32, 49.86], [4.31, 6.52, 49.79], [-0.32, 7.55, 50.37], [2.81, 7.55, 48.31], [-1.75, 3.52, 48.35], [0.56, 6.8, 48.28], [0.6, 4.42, 48.14], [-0.63, 7.57, 46.34], [4.04, 6.82, 46.21], [1.72, 3.52, 46.22], [-2.8, 4.41, 46.18], [0.53, 4.31, 44.32], [0.57, 6.84, 44.24], [-1.73, 3.56, 44.24], [2.93, 7.73, 44.15], [-2.92, 4.33, 42.32], [1.74, 3.58, 42.24], [4.04, 6.86, 42.23], [-0.51, 7.75, 42.15], [2.86, 7.63, 40.31], [-1.7, 3.6, 40.23], [0.6, 6.88, 40.23], [0.66, 4.49, 40.14], [-0.58, 7.65, 38.31], [4.07, 6.9, 38.23], [1.77, 3.62, 38.22], [-2.78, 4.51, 38.14], [0.59, 4.4, 36.31], [0.63, 6.92, 36.22], [-1.67, 3.64, 36.22], [-1.62, 1.26, 36.14], [-2.8, 4.36, 34.29], [1.76, 3.68, 34.18], [-0.52, 0.4, 34.23], [-0.47, 7.84, 34.14], [2.88, 7.68, 32.27], [-1.6, 3.65, 32.15], [0.62, 6.97, 32.21], [0.75, 4.6, 32.02], [-0.6, 7.7, 30.3], [4.25, 6.59, 30.46], [2.17, 3.77, 30.26], [-2.97, 4.7, 30.28], [-7.54, 7.49, 50.53], [-2.58, 6.6, 49.86], [-0.3, 9.8, 49.79], [-4.93, 10.83, 50.37], [-1.8, 10.82, 48.31], [-6.36, 6.8, 48.35], [-4.05, 10.08, 48.28], [-4.01, 7.7, 48.14], [-5.24, 10.85, 46.34], [-0.56, 10.1, 46.21], [-2.89, 6.8, 46.22], [-7.41, 7.69, 46.18], [-4.08, 7.59, 44.32], [-4.04, 10.11, 44.24], [-6.34, 6.84, 44.24], [-1.68, 11.01, 44.15], [-7.52, 7.61, 42.32], [-2.87, 6.86, 42.24], [-0.56, 10.13, 42.23], [-5.12, 11.03, 42.15], [-1.75, 10.91, 40.31], [-6.31, 6.88, 40.23], [-4.01, 10.16, 40.23], [-3.95, 7.77, 40.14], [-5.19, 10.93, 38.31], [-0.53, 10.18, 38.23], [-2.84, 6.9, 38.22], [-7.39, 7.79, 38.14], [-4.02, 7.67, 36.31], [-3.98, 10.2, 36.22], [-6.28, 6.92, 36.22], [-6.23, 4.54, 36.14], [-7.48, 7.7, 34.28], [-2.8, 6.87, 34.27], [-5.07, 3.67, 34.23], [-5.1, 11.14, 34.19], [-1.67, 11.0, 32.35], [-6.32, 6.98, 32.13], [-3.91, 10.23, 32.38], [-3.97, 7.86, 32.3], [-4.71, 10.67, 30.27], [-0.71, 10.21, 30.15], [-2.85, 7.08, 30.44], [-7.48, 7.99, 30.05]], "relaxed_positions_A": [[-2.3, 9.4, 7.89], [-4.61, 8.07, 7.07], [-4.61, 6.68, 9.5], [-6.91, 4.98, 9.66], [-2.3, 9.83, 11.92], [-4.61, 8.2, 11.92], [-4.61, 6.56, 14.22], [-2.3, 11.46, 14.22], [-2.3, 9.83, 16.53], [-4.61, 8.2, 16.53], [-4.61, 6.56, 18.83], [-2.3, 11.46, 18.83], [-2.3, 9.83, 21.14], [-4.61, 8.2, 21.14], [-4.61, 6.56, 23.44], [-2.3, 11.46, 23.44], [-2.41, 9.76, 25.66], [-4.8, 8.36, 25.67], [-3.94, 7.74, 28.28], [-5.86, 4.82, 27.62], [-6.91, 9.4, 7.89], [0.0, 1.51, 7.07], [0.0, 0.12, 9.5], [2.31, 4.98, 9.66], [2.3, 3.28, 11.92], [0.0, 1.65, 11.92], [0.0, 0.0, 14.22], [2.3, 4.91, 14.22], [2.3, 3.28, 16.53], [0.0, 1.65, 16.53], [0.0, 0.0, 18.83], [2.3, 4.91, 18.83], [2.3, 3.28, 21.14], [0.0, 1.65, 21.14], [0.0, 0.0, 23.44], [2.3, 4.91, 23.44], [2.08, 3.47, 25.82], [-0.02, 1.6, 25.81], [-7.58, 6.99, 27.73], [2.37, 5.25, 27.98], [-2.3, 2.85, 7.89], [0.0, 8.07, 7.07], [0.0, 6.68, 9.5], [-2.3, 4.98, 9.66], [-2.3, 3.28, 11.92], [0.0, 8.2, 11.92], [0.0, 6.56, 14.22], [-2.3, 4.91, 14.22], [-2.3, 3.28, 16.53], [0.0, 8.2, 16.53], [0.0, 6.56, 18.83], [-2.3, 4.91, 18.83], [-2.3, 3.28, 21.14], [0.0, 8.2, 21.14], [0.0, 6.56, 23.44], [-2.3, 4.91, 23.44], [-2.63, 3.38, 25.86], [-0.14, 8.08, 25.74], [-0.04, 6.59, 28.15], [-1.51, 3.99, 28.38], [-2.93, 4.21, 50.54], [2.03, 3.32, 49.87], [4.31, 6.52, 49.8], [-0.32, 7.55, 50.38], [2.82, 7.54, 48.32], [-1.75, 3.52, 48.36], [0.57, 6.79, 48.29], [0.6, 4.42, 48.15], [-0.62, 7.56, 46.35], [4.05, 6.82, 46.22], [1.73, 3.52, 46.23], [-2.8, 4.41, 46.2], [0.53, 4.31, 44.33], [0.58, 6.83, 44.25], [-1.73, 3.55, 44.25], [2.94, 7.72, 44.16], [-2.91, 4.33, 42.33], [1.75, 3.57, 42.25], [4.05, 6.85, 42.24], [-0.51, 7.74, 42.16], [2.87, 7.63, 40.33], [-1.7, 3.6, 40.24], [0.61, 6.87, 40.24], [0.66, 4.49, 40.16], [-0.58, 7.65, 38.32], [4.08, 6.9, 38.24], [1.77, 3.62, 38.23], [-2.78, 4.51, 38.15], [0.59, 4.39, 36.32], [0.64, 6.92, 36.23], [-1.67, 3.64, 36.23], [-1.61, 1.25, 36.15], [-2.79, 4.35, 34.29], [1.76, 3.67, 34.18], [-0.51, 0.39, 34.23], [-0.46, 7.84, 34.14], [2.88, 7.67, 32.27], [-1.6, 3.64, 32.15], [0.62, 6.97, 32.21], [0.75, 4.61, 32.02], [-0.59, 7.7, 30.29], [4.26, 6.59, 30.45], [2.18, 3.79, 30.26], [-2.96, 4.69, 30.28], [-7.54, 7.49, 50.54], [-2.58, 6.6, 49.87], [-0.3, 9.8, 49.8], [-4.93, 10.82, 50.38], [-1.79, 10.82, 48.32], [-6.36, 6.79, 48.36], [-4.04, 10.07, 48.29], [-4.0, 7.7, 48.15], [-5.23, 10.84, 46.35], [-0.56, 10.09, 46.22], [-2.88, 6.8, 46.23], [-7.41, 7.69, 46.2], [-4.08, 7.58, 44.33], [-4.03, 10.11, 44.25], [-6.34, 6.83, 44.25], [-1.67, 11.0, 44.16], [-7.52, 7.6, 42.33], [-2.86, 6.85, 42.25], [-0.56, 10.13, 42.24], [-5.11, 11.02, 42.16], [-1.74, 10.9, 40.33], [-6.31, 6.87, 40.24], [-4.0, 10.15, 40.24], [-3.95, 7.77, 40.16], [-5.18, 10.92, 38.32], [-0.53, 10.17, 38.24], [-2.83, 6.89, 38.23], [-7.39, 7.79, 38.15], [-4.02, 7.67, 36.32], [-3.97, 10.19, 36.23], [-6.28, 6.92, 36.23], [-6.22, 4.53, 36.15], [-7.48, 7.69, 34.28], [-2.79, 6.87, 34.28], [-5.07, 3.67, 34.23], [-5.09, 11.13, 34.19], [-1.67, 10.99, 32.34], [-6.32, 6.97, 32.12], [-3.9, 10.22, 32.37], [-3.97, 7.85, 32.3], [-4.7, 10.67, 30.26], [-0.71, 10.22, 30.13], [-2.84, 7.07, 30.43], [-7.48, 8.01, 30.05]], "largest_force_eV_per_A": 0.024}, "notes_on_the_results": {"warnings": ["The joined cell has rearranged, moving an atom of Hg in HgCdTe₂ by 1.7 Å, and another search could end elsewhere."]}, "run_times": ["structure search with the learned potential PET-MAD and D3 (148 atoms): 262 s on 16 vCPUs (AMD EPYC).", "r²SCAN+rVV10 potentials and edges of a bulk crystal in our DFT code, 2 runs (4 atoms): 4 to 5 s each on 16 vCPUs (AMD EPYC).", "HSE06 band edges of a bulk crystal in our DFT code, 2 runs (4 atoms): 8 s each on 16 vCPUs (AMD EPYC).", "r²SCAN+rVV10 relaxation of a slab in our DFT code, 5 runs (60 to 148 atoms): 42 to 555 s each on 16 vCPUs (Intel Xeon).", "r²SCAN+rVV10 single point of a slab in our DFT code, 5 runs (60 to 148 atoms): 51 to 525 s each on 16 vCPUs (Intel Xeon)."]}